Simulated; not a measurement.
{"property": "nucleation of a metal on a surface: a small cluster, flat against heaped", "metal": "Sn", "atoms": 4, "substrate": "bare MgO(100)", "series": ["Sn clusters on bare MgO(100), by the number of atoms", "Clusters of 4 atoms on bare MgO(100), by the metal", "Clusters of 4 Sn atoms, by the substrate"], "slab": "The slab was cut from the bulk crystal, with 3 planes, of which the lowest is held. Its back is bare and relaxed. Its cell has 96 atoms.", "method": "Plane-wave PAW DFT, with a dipole correction, a 2×2 k-mesh shifted off Γ and 0.03 eV of Gaussian smearing, from which the energies are extrapolated to none. r²SCAN+rVV10 (cutoff 570 eV) chose the structures. PBEsol (510 eV) and rev-vdW-DF2 (510 eV) relaxed those again wherever they give a value, with no wider search. All are on r²SCAN+rVV10's lattice. HSE06+D3(BJ) (510 eV) gives single points on r²SCAN+rVV10's structures. In the DFT code each final energy had a search for lower electronic states with collinear spins, which doesn't try every magnetic order. There is no spin–orbit, zero-point or thermal term, and no vibrations were calculated. The free atom is in each method's lowest state, which needn't be the real atom's.", "search": "The learned potentials PET-MAD-S v1.6.0 and PET-OMat-S v1.0.0 (with D3) and a third one relaxed 450 random, grown and altered starts, and any that split or came within 4.3 Å of its periodic image was dropped. r²SCAN+rVV10 at 450 eV on a 1×1 k-mesh shifted off Γ began to relax 18 of their low structures, and went on with 10, of which 5 had the full settings. A potential also chose some of the relaxations' steps, but every structure here ends on DFT's own forces (at most 0.06 eV/Å, or 0.08 in the other relaxed methods).", "definitions": "A cluster is heaped if an atom sits on top of others, or stands over 1.2 Å above one and clearly further from the slab, so an upright one counts. Any other is called flat, and can be tilted, puckered or even three-dimensional. Either may be a saddle. One under which a bond of the slab has parted counts apart, as reacted. Reactions, alloying and defects weren't searched for. But for their difference, the energies are of the lower of flat and heaped, and a positive binding is a gain.", "known_errors": "This method missed our own marks against measurements. In r²SCAN+rVV10, dimers' binding on metals had a median error of 47% (0.09 eV; always guessing the measured median gives 34%), too strong in 6 of 14, with the right sign in 10 of 11 changes over 0.1 eV. Lone atoms' binding, nearly all on metals, had a median error of 26% (0.53 eV; always guessing the measured median gives 15%), too strong in 21 of 26, with the right sign in 48 of 62 changes over 0.1 eV. Whether the flat cluster of six is the lower gave the observed wetting in 50 of 59 pairs, and wrongly said 'wets' in 9 and 'does not wet' in 0, while guessing that metals alone are wetted gets 50. No nitride, silica or passivated face was among these. A search of twice the effort from another seed, on 25 random pairs of this sort, ended over 0.1 eV lower for 8 of 129 structures and as much higher for 1 (by at most 1.2 eV, or 11% of that one's binding against free atoms). It found 6 forms that the first hadn't, and missed 3. With a denser mesh (and a metal one layer thicker) or a wider sheet, the binding per atom of 12 clusters of four against free atoms moved by at most 0.09 eV (2%). Heaped less flat moved by at most 0.11 eV (10% of its mean size), but for one case whose new search missed the lowest heap, by 2.0 eV.", "doubts": ["Some of these results are doubtful; see the notes after them."], "note": "Its flat form's atoms differ in height by 0.8 Å, so that form isn't a level layer.", "energies_eV": {"heaped less flat, for the whole cluster (positive if flat is lower)": {"r²SCAN+rVV10": 1.55, "PBEsol": 1.62, "rev-vdW-DF2": 1.55, "HSE06+D3(BJ)": 1.62}, "binding per atom, against lone adatoms": {"r²SCAN+rVV10": 1.24, "PBEsol": 1.49, "rev-vdW-DF2": 1.38, "HSE06+D3(BJ)": 1.3}, "binding of the last atom, against a lone adatom": {"r²SCAN+rVV10": 2.12, "PBEsol": 2.45, "rev-vdW-DF2": 2.31}, "binding per atom, against free atoms": {"r²SCAN+rVV10": 2.76, "PBEsol": 2.89, "rev-vdW-DF2": 2.68, "HSE06+D3(BJ)": 2.87}, "binding against two clusters, of 2 and 2 atoms": {"r²SCAN+rVV10": 1.66, "PBEsol": 1.85, "rev-vdW-DF2": 1.73, "HSE06+D3(BJ)": 1.72}}, "agreement_on_the_sign": {"heaped less flat, for the whole cluster (positive if flat is lower)": "all 4 methods agree", "binding per atom, against lone adatoms": "all 4 methods agree"}, "structures_in_r²SCAN+rVV10": {"surface_cell_ang": [[11.87, 0.0], [0.0, 11.87]], "flat": {"shape": "planar", "raised_atoms": 0, "distances_between_neighbours_ang": [2.75, 2.75, 3.02, 3.03, 3.03], "each_atom's_nearest_in_the_slab_ang": ["O 2.45", "O 2.51", "O 2.44", "Mg 3.41"], "heights_over_the_clean_slab's_highest_atom_but_H_ang": [2.5, 2.55, 2.5, 3.33], "largest_move_of_a_slab_atom_but_H_ang": 0.09, "bader_charge_e": -0.2, "atoms'_Hirshfeld_moments_muB": [0.0, 0.0, 0.0, 0.0], "moment_of_the_cell_muB": 0.0, "highest_filled_and_lowest_empty_level_on_the_mesh_from_the_vacuum_eV": [-4.58, -3.29], "binding_within_the_cluster_lifted_off_and_frozen_eV": 8.89, "binding_of_that_frozen_cluster_to_the_slab_eV": 2.14, "distance_to_its_periodic_image_ang": 8.9, "atoms_from_its_middle_ang": ["Sn -1.55 1.83 -0.22", "Sn -1.17 -1.17 -0.17", "Sn 1.84 -1.55 -0.22", "Sn 0.89 0.89 0.61"], "nearest_slab_atoms_ang": ["O 1.74 -1.26 -2.64", "O -1.26 1.74 -2.65", "O -1.22 -1.22 -2.68", "Mg -2.75 3.26 -2.74", "Mg 3.26 -2.76 -2.74", "Mg -2.78 0.23 -2.76", "Mg 0.24 -2.79 -2.76", "Mg 0.30 0.29 -2.69", "Mg -2.74 -2.75 -2.73"]}, "heaped": {"shape": "three-dimensional", "raised_atoms": 1, "distances_between_neighbours_ang": [2.74, 2.75, 2.78], "each_atom's_nearest_in_the_slab_ang": ["Mg 3.78", "O 2.33", "O 2.27", "O 2.36"], "heights_over_the_clean_slab's_highest_atom_but_H_ang": [3.77, 2.38, 2.37, 2.41], "largest_move_of_a_slab_atom_but_H_ang": 0.11, "bader_charge_e": -0.27, "atoms'_Hirshfeld_moments_muB": [-0.2, 0.1, -0.2, 0.3], "moment_of_the_cell_muB": 0.0, "highest_filled_and_lowest_empty_level_on_the_mesh_from_the_vacuum_eV": [-4.44, -3.38], "binding_within_the_cluster_lifted_off_and_frozen_eV": 6.82, "binding_of_that_frozen_cluster_to_the_slab_eV": 2.66, "distance_to_its_periodic_image_ang": 6.5, "atoms_from_its_middle_ang": ["Sn 1.41 -0.08 1.04", "Sn -0.68 1.05 -0.35", "Sn -3.45 1.08 -0.36", "Sn 2.72 -2.05 -0.33"], "nearest_slab_atoms_ang": ["O -3.45 1.07 -2.63", "O -0.50 1.06 -2.67", "O 2.47 -1.91 -2.67", "Mg 4.00 -3.43 -2.74", "Mg -1.98 -0.52 -2.75", "Mg -1.96 2.65 -2.75", "Mg 3.99 -0.38 -2.73", "Mg -4.98 2.60 -2.76", "Mg -4.99 -0.47 -2.77", "Mg 1.01 -0.42 -2.70", "Mg 0.96 -3.43 -2.75", "Mg 1.04 2.59 -2.76"]}}, "states_in_HSE06+D3(BJ)": {"flat": {"moment_of_the_cell_muB": 0.0, "highest_filled_and_lowest_empty_level_on_the_mesh_from_the_vacuum_eV": [-4.69, -3.07]}, "heaped": {"moment_of_the_cell_muB": 0.0, "highest_filled_and_lowest_empty_level_on_the_mesh_from_the_vacuum_eV": [-4.46, -3.21]}, "clean slab": {"band_edges_from_the_vacuum_on_a_2x2_mesh_through_Gamma_eV": [-6.11, -1.22]}, "D3's_part_of_heaped_less_flat_which_can_jump_with_coordination_eV": -0.01}, "lone_adatom": {"binding_against_the_free_atom_eV": {"r²SCAN+rVV10": 1.52, "PBEsol": 1.4, "rev-vdW-DF2": 1.3, "HSE06+D3(BJ)": 1.57}, "in_r²SCAN+rVV10": {"each_atom's_nearest_in_the_slab_ang": ["O 2.25"], "heights_over_the_clean_slab's_highest_atom_but_H_ang": [2.36], "largest_move_of_a_slab_atom_but_H_ang": 0.11, "bader_charge_e": -0.11, "atoms'_Hirshfeld_moments_muB": [1.4], "moment_of_the_cell_muB": 2.0, "highest_filled_and_lowest_empty_level_on_the_mesh_from_the_vacuum_eV": [-4.03, -2.21]}}, "free_atom's_unpaired_electrons": {"r²SCAN+rVV10": 2.0, "PBEsol": 2.0, "rev-vdW-DF2": 2.0, "HSE06+D3(BJ)": 2.0}, "clean_slab_in_r²SCAN+rVV10": {"band_edges_from_the_vacuum_on_a_2x2_mesh_through_Gamma_eV": [-5.46, -1.36]}, "other_runs": "Those of the lone adatom, the clean slab and the other references are in this pair's record of two atoms, and each smaller cluster's in its own.", "notes_on_the_results": {"doubts": ["The program questioned the state or energy of the lone adatom in HSE06+D3(BJ) (dispersion_reference_change), the free atom in PBEsol (fractionally_occupied_shell) and the free atom in rev-vdW-DF2 (fractionally_occupied_shell)."]}, "run_times": ["relaxations with a learned potential, and not DFT, 5 runs (100 atoms): 1 to 17 s each on one shared H100.", "search for a cluster's structures on the learned potential PET-MAD-S v1.6.0 (100 atoms): 611 s on 8 vCPUs (AMD EPYC).", "search for a cluster's structures on the learned potential PET-OMat-S v1.0.0 (100 atoms): 575 s on 8 vCPUs (AMD EPYC).", "r²SCAN+rVV10 points of a first look at a cluster, in the DFT code, 7 runs (100 atoms): 146 to 272 s each on 8 vCPUs (AMD EPYC 9755, Intel Xeon).", "r²SCAN+rVV10 points of a first look at a cluster (first steps chosen on PET-MAD-S v1.6.0, corrected to them), in the DFT code, 6 runs (100 atoms): 131 to 472 s each on 8 vCPUs (AMD EPYC, Intel Xeon).", "r²SCAN+rVV10 points of a first look at a cluster (first steps chosen on PET-OMat-S v1.0.0, corrected to them), in the DFT code, 5 runs (100 atoms): 133 to 200 s each on 8 vCPUs (AMD EPYC, AMD EPYC 9755, Intel Xeon).", "r²SCAN+rVV10 points that relax a cluster (first steps chosen on PET-OMat-S v1.0.0, corrected to them), in the DFT code, 4 runs (100 atoms): 39 to 510 s each on 8 vCPUs (AMD EPYC, AMD EPYC 9755, Intel Xeon).", "r²SCAN+rVV10 points that relax a cluster (first steps chosen on PET-MAD-S v1.6.0, corrected to them), in the DFT code, 3 runs (100 atoms): 155 to 995 s each on 8 vCPUs (AMD EPYC 9755, Intel Xeon).", "r²SCAN+rVV10 points that relax a cluster, in the DFT code, 3 runs (100 atoms): 39 to 529 s each on 8 vCPUs (AMD EPYC, AMD EPYC 9755, Intel Xeon).", "r²SCAN+rVV10 points that relax a cluster, with the search for lower states (first steps chosen on PET-OMat-S v1.0.0, corrected to them), in the DFT code, 4 runs (100 atoms): 359 to 1,438 s each on 16 vCPUs (Intel Xeon, Intel Xeon 6975P-C).", "r²SCAN+rVV10 points that relax a cluster, with the search for lower states, in the DFT code (100 atoms): 628 s on 16 vCPUs (AMD EPYC).", "PBEsol points that relax a cluster, with the search for lower states (first steps chosen on PET-OMat-S v1.0.0, corrected to them), in the DFT code, 2 runs (100 atoms): 157 to 179 s each on 16 vCPUs (AMD EPYC, Intel Xeon).", "rev-vdW-DF2 points that relax a cluster, with the search for lower states (first steps chosen on PET-OMat-S v1.0.0, corrected to them), in the DFT code, 2 runs (100 atoms): 300 to 439 s each on 16 vCPUs (AMD EPYC, Intel Xeon).", "HSE06+D3(BJ) single point of a cluster on its slab, with the search for lower states, in the DFT code, 2 runs (100 atoms): 47 to 101 s each on one H100.", "r²SCAN+rVV10 single points of a cluster lifted off its slab, with the search for lower states, in the DFT code, 2 runs (4 atoms): 103 to 142 s each on 8 vCPUs (AMD EPYC, Intel Xeon)."]}